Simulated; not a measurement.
{"property": "local vibrational modes of a defect", "host": "Hf₀.₅Zr₀.₅O₂ in hafnia's polar orthorhombic form, with Hf and Zr in alternate (001) planes", "formula": "HfZrO4", "defect": "Ta on a site of Hf paired with an interstitial H", "symbol": "Ta_Hf–H_i", "charge": "-1", "space_group_of_the_host": "Pc", "series": ["Local modes of an interstitial H paired with another defect, in Hf₀.₅Zr₀.₅O₂ in hafnia's polar orthorhombic form, with Hf and Zr in alternate (001) planes", "Local modes of Ta_Hf–H_i in Hf₀.₅Zr₀.₅O₂ in hafnia's polar orthorhombic form, with Hf and Zr in alternate (001) planes, by charge", "Local modes of Ta_Hf–H_i(-1) across hosts"], "method": "Every value is calculated by DFT, and not measured, in the plane-wave PAW program VASP 6.6.1, and is in the meta-GGA r²SCAN unless it's under another method's name. The cell has 96 sites, on the lattice of r²SCAN in our DFT code, with one mean-value k-point, a cutoff of 500 eV and the PAW files H_GW, Hf_sv_GW, O_GW_new, Ta_sv_GW and Zr_sv_GW. Its charge has a uniform background, and its forces no correction for that. Each run began with a rough one in PBEsol, from neutral atoms, whose mismatch in charge can set off a BRMIX warning there. The form and spin that it starts from were the lowest at this charge in HSE06, in a search of many sites, shapes and spins in our DFT code, on an earlier build, in which this charge is stable for some Fermi levels. That leaves out states whose carrier spreads into the host's bands. Such a search misses a lower form in about 4% of cases. r²SCAN relaxed that start, and moved the light atom (H#1) by ±0.02 Å along three axes. The other force constants began as the perfect supercell's in r²SCAN, with guessed springs for new bonds. Those that a local mode needs were then calculated, by further moves along it, until at least 95% of it lay along calculated moves. That analysis is by our own code. To compare methods, the screened hybrid HSE06 and the GGAs PBEsol and RPBE were each set to relax the defect in that cell, and to move it there along the highest of those modes, up to three (only the highest of a degenerate set), allowing for a small change in their shape. All keep that one lattice. Each method's own would change its values. There is no dispersion term, spin–orbit coupling, temperature or zero-point expansion of the lattice.", "lab_check": "For modes of H, r²SCAN passed a check against 43 measured lines, mostly stretches, in Si, Ge, III–V and II–VI compounds and oxides. Taking the anharmonic fundamental where one is given, it was 3.3% off on average and 12% at worst, and its changes between defects in one host were 15% off, with the right sign in all 61 that were over 3%. Ten of those stretches have only a harmonic value, which was 5% too high on average. With the same anharmonic shifts, HSE06 was about 4% off (mostly too high), PBEsol 6% (mostly too low) and RPBE 3%. Over both H and heavier atoms, 45 isotope shifts were 4.6% off. Most of the measured lines were read in abstracts, reviews and tables, and no mode in a gap of the host's bands was among them.", "known_error": "In 95 defects in oxides, nitrides and other crystals with wide gaps, a cell of about twice this size changed local modes by 0.5% on average and 2.6% at most, but for one that relaxed otherwise. A 2×2×2 k-mesh changed those of about 120 defects by 0.2% on average and 3% at most. Harder PAW files at 950 eV changed 115 defects' modes by 0.5% on average and 7% at most. Moving every atom changed three defects' by at most 0.2%. A mode near a band's edge can count as local in one cell and not in another, and one can be missed if it's weakly localised, above all in a gap, or if it lies mostly on a displaced neighbour. Under 1,000 cm⁻¹ HSE06's values, which come from its forces, are now and then rough. ", "definitions": "A local mode here lies outside the perfect crystal's phonon bands (over 1% above their top, or in a gap and 2.5% clear of them), and has at least 30% of its kinetic energy on the light atoms and their neighbours. The defect's other atoms may have modes of their own, which are given apart, and only where they were calculated and lie over 2% above the bands. The point group is that of the atoms within about 3 Å of the defect, to 0.05 Å. Modes that it makes degenerate are given as one, at their mean, since the cell's shape and its k-points can split them, and can lower the point group too. Wavenumbers are harmonic unless they're called anharmonic, and are for each element's commonest isotope. Whether a mode shows in infrared absorption or Raman scattering isn't calculated. A light atom's force constants and own wavenumbers are with every other atom held, along its three principal axes, and aren't lines of a spectrum. Its quartiles are those of the wavenumbers among which its kinetic energy along that axis is shared once all atoms move. Inside the host's bands these are rough, since they rest mostly on the perfect crystal's force constants, and are no sharp lines. A small v is a vacancy.", "structure_in_r²SCAN": {"shape": "One H lies between the sites, with 1 Ta at 1.82 Å, 1 Zr at 2.03 Å and 5 O at 2.10 to 2.40 Å. One Ta lies 0.34 Å from a 7-fold site of Hf, with 1 H at 1.82 Å and 7 O at 2.02 to 2.68 Å. Those two atoms are 1.82 Å apart. Of the host's other atoms, these have drawn together: Zr–O from 3.23 to 2.44 Å.", "point_group": "C1", "atoms_Å": {"H#1": "0.000 0.000 0.000", "Ta#2": "-1.763 0.193 -0.401", "Zr#3": "0.261 0.338 1.980", "O#4": "-0.522 -1.027 -1.754", "O#5": "-0.856 1.838 0.784", "O#6": "1.085 -1.446 1.344", "Hf#7": "0.550 -2.346 -0.538"}, "largest_force_left_eV/Å": 0.008}, "electrons_in_r²SCAN": {"net_spin_μB": 1, "moments_in_the_atoms'_spheres_μB": {"Ta#2": 0.7}, "least_gap_within_one_spin_at_the_k_point_eV": 1.03, "energies_of_other_net_spins_above_it_unrelaxed_eV": {"3 μB": 4.13}}, "top_of_the_host's_phonon_bands_in_r²SCAN": "784 cm⁻¹, from the force constants of a perfect cell of 144 sites. Those lack the long-range field of the longest longitudinal optical waves, which may lie higher, or in a gap. Without that field a gap among the optical bands can also close, and a mode in it then isn't listed.", "local_modes": [{"r²SCAN_wavenumber_cm⁻¹": 1659, "degeneracy": 1, "lies": "112% above the host's phonon bands", "motion": "It mainly stretches Ta#2–H#1.", "shares_of_its_kinetic_energy": {"H#1": 0.99}, "moves_for_a_longest_of_1": {"H#1": "0.89 -0.06 0.46"}, "changes_of_bonds_with_those_moves": {"H#1–Ta#2": 0.97, "H#1–Zr#3": -0.55, "H#1–O#4": 0.58, "H#1–O#5": 0.24, "H#1–O#6": -0.76, "H#1–Hf#7": -0.16}, "isotopes_in_r²SCAN": [{"change": "D in place of H at H#1", "wavenumber_cm⁻¹": 1182, "shift_cm⁻¹": -477.4, "ratio_of_H's_to_D's": 1.404}], "by_method_cm⁻¹": {"r²SCAN": 1659, "HSE06": 1664, "PBEsol": 1601, "RPBE": 1620}, "methods'_range_as_%_of_their_mean": 3.9}, {"r²SCAN_wavenumber_cm⁻¹": 1450, "degeneracy": 1, "lies": "85% above the host's phonon bands", "shares_of_its_kinetic_energy": {"H#1": 0.97}, "moves_for_a_longest_of_1": {"H#1": "0.38 -0.48 -0.79"}, "changes_of_bonds_with_those_moves": {"H#1–Ta#2": 0.24, "H#1–Zr#3": 0.81, "H#1–O#4": -0.83, "H#1–O#5": 0.86, "H#1–Hf#7": -0.71}, "isotopes_in_r²SCAN": [{"change": "D in place of H at H#1", "wavenumber_cm⁻¹": 1040, "shift_cm⁻¹": -410.5, "ratio_of_H's_to_D's": 1.395}], "by_method_cm⁻¹": {"r²SCAN": 1450, "HSE06": 1458, "PBEsol": 1381, "RPBE": 1413}, "methods'_range_as_%_of_their_mean": 5.4}, {"r²SCAN_wavenumber_cm⁻¹": 1005, "degeneracy": 1, "lies": "28% above the host's phonon bands", "shares_of_its_kinetic_energy": {"H#1": 0.9, "O#5": 0.04}, "moves_for_a_longest_of_1": {"H#1": "0.28 0.87 -0.41", "O#5": "0.03 -0.03 -0.03"}, "changes_of_bonds_with_those_moves": {"H#1–Zr#3": 0.22, "H#1–O#4": 0.16, "H#1–O#5": -0.53, "H#1–O#6": 0.7, "H#1–Hf#7": 0.67}, "isotopes_in_r²SCAN": [{"change": "D in place of H at H#1", "no_value": "It then mixes with other modes, or no longer counts as local."}], "by_method_cm⁻¹": {"r²SCAN": 1005, "HSE06": 1016, "PBEsol": 938, "RPBE": 949}, "methods'_range_as_%_of_their_mean": 8.0}], "light_atoms_in_r²SCAN": [{"atom": "H#1", "neighbours_Å": {"Ta#2": 1.818, "Zr#3": 2.026, "O#4": 2.098, "O#5": 2.174, "O#6": 2.253, "Hf#7": 2.469}, "principal_axes": [{"axis": "0.89 -0.06 0.46", "force_constant_eV/Å²": 10.1, "own_wavenumber_cm⁻¹": 1650, "quartiles_cm⁻¹": [1660, 1660, 1660]}, {"axis": "-0.38 0.47 0.80", "force_constant_eV/Å²": 7.62, "own_wavenumber_cm⁻¹": 1434, "quartiles_cm⁻¹": [1450, 1450, 1450]}, {"axis": "-0.27 -0.88 0.40", "force_constant_eV/Å²": 3.47, "own_wavenumber_cm⁻¹": 967, "quartiles_cm⁻¹": [1010, 1010, 1010]}], "harmonic_zero_point_energy_saved_by_D_meV": 73}], "bonds_by_method_Å": {"H#1–Ta#2": {"r²SCAN": 1.818, "HSE06": 1.818, "PBEsol": 1.832, "RPBE": 1.832}}, "host_crystal": {"primitive_cell_Å": ["0.0000 5.0511 0.0000", "-0.0077 0.0000 5.0781", "5.2654 0.0000 -0.0080"], "supercell_matrices": {"96 sites": [[0, 0, 2], [1, 2, 0], [-2, 0, 1]]}}, "run_times": ["r²SCAN relaxation, force constants and local modes, in VASP, in the small cell (97 atoms): 9,748 s on 16 vCPUs (AMD EPYC).", "HSE06 relaxation and displacements, in VASP, in the small cell (97 atoms): 37,767 s on 32 vCPUs (AMD EPYC).", "PBEsol relaxation and displacements, in VASP, in the small cell (97 atoms): 3,250 s on 16 vCPUs (AMD EPYC).", "RPBE relaxation and displacements, in VASP, in the small cell (97 atoms): 2,723 s on 16 vCPUs (AMD EPYC).", "r²SCAN single point at another spin, in VASP, in the small cell (97 atoms): 399 s on 16 vCPUs (AMD EPYC)."]}